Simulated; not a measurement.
{"property": "energy of slip along a plane", "host": "CoAl", "host_structure": "B2", "slip": "slip by 1/2[1 -1 1] on (1 1 0)", "condition": "−3% of normal strain", "series": ["The slip by 1/2[1 -1 1] on (1 1 0) in B2 CoAl, by normal strain"], "definition": "It's the generalised stacking-fault energy: the excess over the perfect crystal, for each unit of area, as the crystal above a plane slips on that below. Its highest value is the unstable fault energy, and isn't a dislocation's Peierls barrier. On the straight path the atoms and the cell relax only along the normal. On the free path they also relax sideways, at right angles to the vector. No atom relaxes along the vector, and the plane keeps its smallest cell, so a lower route may exist. The strain lies along the normal, with the plane's lattice held. Every functional's energy is at r²SCAN's constant normal stress, and counts the work done against that, which is most of the strain's effect, so their agreement on it says little.", "method": "r²SCAN, with plane waves and PAW, in a leaning periodic cell of 22 atoms with no vacuum, and one slip plane in its 21 Å. The learned potential PET-MAD mapped 99 shifts, up to 0.9 Å to either side of the straight path, in the unstrained neutral crystal. Its lowest route gave the free path's starts. The plane waves faded out smoothly about a cutoff of 510 eV, with Gaussian smearing of 0.2 eV, and energies are taken to zero width. It was relaxed on 12×8×2 k-points, and its energy is on 20×14×2. r²SCAN gives the perfect crystal a moment of up to 0.16 μB an atom, though it isn't a magnet, so every run was without spin. PBEsol, RPBE and LDA repeated the highest points and the end as single points on r²SCAN's structures, at 390, 390 and 390 eV. The structures were scaled by 1.000 for PBEsol, 1.018 for RPBE and 0.989 for LDA, which brings the pure host to that functional's own volume. There is no spin–orbit coupling, and no vibration or temperature. Neighbours are listed out to 2.98 Å, or to 1.22 times the nearest one's distance if that is more.", "known_errors": "The energy of slip hasn't been checked against measurements. Cells half as long again moved six curves' tops by 0.3% on average. A search on a wider grid, with about four times the points, found no lower unbroken path for any of 20 curves drawn at random. The effect of strain or of carriers hasn't been checked against measurements.", "geometry_r2SCAN": {"vector_in_the_printed_cells_ang": [-1.412, -1.996, 0.0], "its_length_ang": 2.445, "gap_between_the_atomic_planes_ang": 1.937}, "straight_path": {"highest_energy_mJ_per_m2": {"r2SCAN": 1922, "PBEsol": 1711, "RPBE": 1564, "LDA": 1777}, "agreement": "The methods agree on the sign. They span 358, or 21% of their mean size.", "its_share_of_the_vector": 0.63, "steepest_slope_r2SCAN_GPa": 22.02, "curve_r2SCAN": {"share_of_the_vector": [0.1, 0.2, 0.3, 0.4, 0.5, 0.6, 0.63, 0.7, 0.8, 0.9, 1.0], "energy_mJ_per_m2": [205, 695, 1213, 1602, 1829, 1918, 1922, 1899, 1825, 1757, 1726], "restoring_stress_GPa": [15.59, 21.9, 19.09, 12.39, 6.1, 1.03, -0.23, -2.41, -3.33, -2.23, 0.0], "expansion_along_the_normal_ang": [0.02, 0.08, 0.13, 0.18, 0.2, 0.21, 0.21, 0.21, 0.2, 0.19, 0.18], "shortest_distance_across_the_plane_ang": ["Al–Co 2.34", "Co–Al 2.34", "Co–Al 2.37", "Co–Al 2.41", "Co–Co 2.41", "Co–Co 2.38", "Co–Co 2.38", "Co–Co 2.38", "Co–Co 2.40", "Co–Co 2.44", "Co–Co 2.50"]}, "at_the_highest_point_r2SCAN": {"on_the_coarser_mesh_mJ_per_m2": 1915, "nearest_inequivalent_atoms": [{"element": "Co", "height_ang": -3.0, "neighbours_ang": "2 Al at 2.379, 2 Al at 2.391, 4 Al at 2.446, 2 Co at 2.766, 4 Co at 2.822", "bader_charge_e": -2.26}, {"element": "Al", "height_ang": -2.95, "neighbours_ang": "2 Co at 2.401, 2 Co at 2.420, 4 Co at 2.446, 2 Al at 2.742, 2 Al at 2.802, 2 Al at 2.823", "bader_charge_e": 2.16}, {"element": "Al", "height_ang": -1.07, "neighbours_ang": "2 Co at 2.391, 4 Co at 2.446, 1 Al at 2.489, 1 Co at 2.538, 2 Al at 2.742, 2 Al at 2.823", "bader_charge_e": 2.0}, {"element": "Co", "height_ang": -1.01, "neighbours_ang": "1 Co at 2.379, 2 Al at 2.401, 4 Al at 2.446, 1 Al at 2.538, 4 Co at 2.822, 1 Co at 2.934", "bader_charge_e": -1.96}, {"element": "Co", "height_ang": 1.07, "neighbours_ang": "1 Co at 2.379, 2 Al at 2.401, 4 Al at 2.446, 1 Al at 2.538, 4 Co at 2.822, 1 Co at 2.934", "bader_charge_e": -1.96}, {"element": "Co", "height_ang": 3.06, "neighbours_ang": "2 Al at 2.379, 2 Al at 2.391, 4 Al at 2.446, 2 Co at 2.766, 4 Co at 2.822", "bader_charge_e": -2.26}], "cell_ang": [[2.823, 0.0, 0.0], [0.0, 3.993, 0.0], [-0.889, 0.739, 21.512]], "atoms_ang": ["Co 0.000 1.996 0.854", "Al 1.412 3.993 0.854", "Co 0.000 3.993 2.788", "Al 1.412 1.996 2.794", "Co 0.000 1.996 4.727", "Al 1.412 3.993 4.726", "Co 0.000 3.993 6.641", "Al 1.412 1.996 6.692", "Co 0.000 1.996 8.634", "Al 1.412 3.993 8.571", "Co 1.934 2.735 10.713", "Al 0.522 0.739 10.776", "Co 1.934 0.739 12.706", "Al 0.522 2.735 12.655", "Co 1.934 2.735 14.620", "Al 0.522 0.739 14.620", "Co 1.934 0.739 16.559", "Al 0.522 2.735 16.553", "Co 1.934 2.735 18.493", "Al 0.522 0.739 18.492", "Co 1.934 0.739 20.429", "Al 0.522 2.735 20.429"]}}, "free_path": {"highest_energy_mJ_per_m2": {"r2SCAN": 1757, "PBEsol": 1541, "RPBE": 1404, "LDA": 1587}, "agreement": "The methods agree on the sign. They span 353, or 22% of their mean size.", "its_share_of_the_vector": 0.5, "curve_r2SCAN": {"share_of_the_vector": [0.1, 0.2, 0.3, 0.4, 0.5, 0.6, 0.7, 0.8, 0.9, 1.0], "energy_mJ_per_m2": [198, 679, 1204, 1597, 1757, 1669, 1512, 1501, 1641, 1729], "restoring_stress_GPa": [15.1, 21.86, 19.63, 11.64, 1.22, -6.48, -4.59, 3.03, 6.11, 0.07], "expansion_along_the_normal_ang": [0.02, 0.07, 0.13, 0.18, 0.2, 0.19, 0.17, 0.16, 0.17, 0.18], "move_to_the_side_ang": [0.04, 0.08, 0.06, -0.02, -0.13, -0.26, -0.34, -0.33, -0.21, 0.0], "shortest_distance_across_the_plane_ang": ["Al–Co 2.36", "Al–Co 2.37", "Co–Al 2.39", "Al–Co 2.40", "Al–Co 2.38", "Al–Co 2.37", "Co–Al 2.40", "Co–Al 2.50", "Co–Co 2.48", "Co–Co 2.50"]}, "at_the_highest_point_r2SCAN": {"on_the_coarser_mesh_mJ_per_m2": 1749, "nearest_inequivalent_atoms": [{"element": "Al", "height_ang": -4.92, "neighbours_ang": "2 Co at 2.379, 2 Co at 2.400, 4 Co at 2.445, 2 Al at 2.780, 1 Al at 2.795, 1 Al at 2.801, 2 Al at 2.823", "bader_charge_e": 2.17}, {"element": "Co", "height_ang": -3.01, "neighbours_ang": "2 Al at 2.379, 1 Al at 2.393, 1 Al at 2.413, 3 Al at 2.445, 1 Al at 2.449, 1 Co at 2.766, 1 Co at 2.771, 1 Co at 2.803, 1 Co at 2.811, 2 Co at 2.823", "bader_charge_e": -2.23}, {"element": "Al", "height_ang": -2.96, "neighbours_ang": "1 Co at 2.386, 1 Co at 2.392, 1 Co at 2.414, 1 Co at 2.423, 3 Co at 2.445, 1 Co at 2.449, 1 Al at 2.748, 1 Al at 2.762, 1 Al at 2.795, 1 Al at 2.801, 2 Al at 2.823", "bader_charge_e": 2.16}, {"element": "Al", "height_ang": -1.07, "neighbours_ang": "1 Co at 2.380, 1 Co at 2.393, 1 Co at 2.413, 1 Co at 2.434, 2 Co at 2.445, 1 Co at 2.456, 1 Al at 2.573, 1 Al at 2.748, 1 Al at 2.762, 2 Al at 2.823", "bader_charge_e": 2.02}, {"element": "Co", "height_ang": -1.04, "neighbours_ang": "1 Al at 2.380, 1 Al at 2.386, 1 Al at 2.392, 1 Al at 2.434, 2 Al at 2.445, 1 Al at 2.456, 1 Co at 2.513, 1 Co at 2.803, 1 Co at 2.811, 2 Co at 2.823", "bader_charge_e": -2.01}, {"element": "Co", "height_ang": 1.07, "neighbours_ang": "1 Al at 2.380, 1 Al at 2.386, 1 Al at 2.392, 1 Al at 2.434, 2 Al at 2.445, 1 Al at 2.456, 1 Co at 2.513, 1 Co at 2.803, 1 Co at 2.811, 2 Co at 2.823", "bader_charge_e": -2.01}], "cell_ang": [[2.823, 0.0, 0.0], [0.0, 3.993, 0.0], [-0.813, 1.074, 21.499]], "atoms_ang": ["Co -0.017 2.008 0.862", "Al 1.395 4.005 0.863", "Co -0.017 4.005 2.796", "Al 1.395 2.008 2.802", "Co -0.016 2.008 4.734", "Al 1.397 4.003 4.737", "Co -0.011 4.001 6.651", "Al 1.403 2.003 6.697", "Co -0.004 1.999 8.624", "Al 1.417 3.989 8.595", "Co 1.981 3.091 10.726", "Al 0.560 1.101 10.755", "Co 1.989 1.089 12.700", "Al 0.574 3.088 12.654", "Co 1.993 3.083 14.617", "Al 0.580 1.087 14.614", "Co 1.994 1.086 16.555", "Al 0.582 3.082 16.548", "Co 1.994 3.082 18.488", "Al 0.582 1.086 18.488", "Co 1.994 1.086 20.425", "Al 0.582 3.082 20.425"]}}, "energy_at_the_straight_path's_end_mJ_per_m2": {"r2SCAN": 1726, "PBEsol": 1599, "RPBE": 1468, "LDA": 1685}, "perfect_crystal_r2SCAN": {"space_group": "Pm-3m (221)", "unstrained_cell_to_which_the_indices_refer": {"a_ang": 2.823, "b_ang": 2.823, "c_ang": 2.823, "alpha": 90.0, "beta": 90.0, "gamma": 90.0}, "bulk_modulus_at_fixed_shape_and_sites_GPa": 198, "stress_xx_yy_zz_GPa_tension_positive": [-4.5, -2.3, -13.0], "atoms": [{"element": "Co", "neighbours_ang": "4 Al at 2.397, 4 Al at 2.445, 4 Co at 2.781, 2 Co at 2.823", "bader_charge_e": -2.17}, {"element": "Al", "neighbours_ang": "4 Co at 2.397, 4 Co at 2.445, 4 Al at 2.781, 2 Al at 2.823", "bader_charge_e": 2.17}]}, "run_times": ["r²SCAN relaxation of the perfect crystal, in the DFT code (2 atoms): 21 s on 8 vCPUs (AMD EPYC).", "a search of paths of slip on the learned potential PET-MAD (14 atoms): 19 s on 16 vCPUs (Intel Xeon).", "r²SCAN single points of the perfect crystal, in the DFT code (22 atoms): 69 s on 8 vCPUs (AMD EPYC).", "r²SCAN relaxations and single points along a slip, in the DFT code, 4 runs (22 atoms): 240 to 2,792 s each on 16 vCPUs (Intel Xeon, Intel Xeon 6975P-C, Intel Xeon Platinum 8488C).", "PBEsol search for the perfect crystal's volume, in the DFT code (2 atoms): 4 s on 8 vCPUs (AMD EPYC).", "PBEsol single points on r²SCAN's structures, in the DFT code (22 atoms): 36 s on 16 vCPUs (AMD EPYC).", "RPBE search for the perfect crystal's volume, in the DFT code (2 atoms): 7 s on 8 vCPUs (AMD EPYC).", "RPBE single points on r²SCAN's structures, in the DFT code (22 atoms): 148 s on 16 vCPUs (Intel Xeon).", "LDA search for the perfect crystal's volume, in the DFT code (2 atoms): 5 s on 8 vCPUs (AMD EPYC).", "LDA single points on r²SCAN's structures, in the DFT code (22 atoms): 54 s on 16 vCPUs (AMD EPYC)."]}